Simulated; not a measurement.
{"series": "The (111) films of TaC (rock salt) with both faces ending in Ta", "what_changes": "the thickness", "about": "These values are gathered from the members' own records, and the series may have further members that aren't given here. A pair of members is compared in the methods that have both. The methods disagree on it if two put it in opposite orders, each by more than any stated margin, and it's otherwise too close to tell if one is within that margin. Signs are counted likewise. A percentage is null where the mean size is within the margin. Agreement between methods doesn't show that they're right.", "quantities": [{"quantity": "the ballistic conductance per area along [10-1], in 1/(fΩ m²)", "methods_and_checks": ["Plane-wave DFT in VASP, for perfect, free-standing cuts through the crystal, relaxed in r²SCAN in their shortest repeat, and scaled to each other method's lattice. PBEsol+SOC has spin–orbit coupling. Sizes are nominal. The ballistic conductance counts the open channels at 300 K, and isn't a resistivity. It hasn't been checked against measurements."], "members": [{"member": "0.39 nm, of Ta2C", "r²SCAN": 0.639, "PBEsol": 1.16, "RPBE": 0.949, "PBEsol+SOC": 0.943}, {"member": "0.64 nm, of Ta3C2", "r²SCAN": 0.74, "PBEsol": 0.949, "RPBE": 0.802, "PBEsol+SOC": 0.906}, {"member": "1.16 nm, of Ta5C4", "r²SCAN": 0.44, "PBEsol": 0.413, "RPBE": 0.417, "PBEsol+SOC": 0.397}, {"member": "1.93 nm, of Ta8C7", "r²SCAN": 0.534, "PBEsol": 0.589, "RPBE": 0.557, "PBEsol+SOC": 0.551}, {"member": "2.97 nm, of Ta12C11", "r²SCAN": 0.528, "PBEsol": 0.606, "RPBE": 0.566, "PBEsol+SOC": 0.585}], "agreement": {"margin": 0.03, "all methods": {"on_each_member's_sign": {"agree": 5, "disagree": 0}, "on_each_pair's_order": {"agree": 8, "disagree": 1, "too_close_to_tell": 1}}, "PBEsol against r²SCAN": {"on_each_member's_sign": {"agree": 5, "disagree": 0}, "on_each_pair's_order": {"agree": 8, "disagree": 1, "too_close_to_tell": 1}, "mean_difference": 0.167, "mean_absolute_difference_as_percent_of_the_mean_size": 30.9, "mean_absolute_difference_in_changes_between_members_as_percent_of_their_mean_size": 175.8}, "RPBE against r²SCAN": {"on_each_member's_sign": {"agree": 5, "disagree": 0}, "on_each_pair's_order": {"agree": 8, "disagree": 1, "too_close_to_tell": 1}, "mean_difference": 0.082, "mean_absolute_difference_as_percent_of_the_mean_size": 15.8, "mean_absolute_difference_in_changes_between_members_as_percent_of_their_mean_size": 99.2}, "PBEsol+SOC against r²SCAN": {"on_each_member's_sign": {"agree": 5, "disagree": 0}, "on_each_pair's_order": {"agree": 8, "disagree": 1, "too_close_to_tell": 1}, "mean_difference": 0.1, "mean_absolute_difference_as_percent_of_the_mean_size": 20.4, "mean_absolute_difference_in_changes_between_members_as_percent_of_their_mean_size": 118.6}}}, {"quantity": "the ballistic conductance per area along [1-21], in 1/(fΩ m²)", "methods_and_checks": ["Plane-wave DFT in VASP, for perfect, free-standing cuts through the crystal, relaxed in r²SCAN in their shortest repeat, and scaled to each other method's lattice. PBEsol+SOC has spin–orbit coupling. Sizes are nominal. The ballistic conductance counts the open channels at 300 K, and isn't a resistivity. It hasn't been checked against measurements."], "members": [{"member": "0.39 nm, of Ta2C", "r²SCAN": 0.646, "PBEsol": 1.17, "RPBE": 0.959, "PBEsol+SOC": 0.955}, {"member": "0.64 nm, of Ta3C2", "r²SCAN": 0.776, "PBEsol": 0.984, "RPBE": 0.834, "PBEsol+SOC": 0.939}, {"member": "1.16 nm, of Ta5C4", "r²SCAN": 0.432, "PBEsol": 0.408, "RPBE": 0.412, "PBEsol+SOC": 0.391}, {"member": "1.93 nm, of Ta8C7", "r²SCAN": 0.505, "PBEsol": 0.558, "RPBE": 0.527, "PBEsol+SOC": 0.522}, {"member": "2.97 nm, of Ta12C11", "r²SCAN": 0.497, "PBEsol": 0.577, "RPBE": 0.539, "PBEsol+SOC": 0.558}], "agreement": {"margin": 0.03, "all methods": {"on_each_member's_sign": {"agree": 5, "disagree": 0}, "on_each_pair's_order": {"agree": 8, "disagree": 1, "too_close_to_tell": 1}}, "PBEsol against r²SCAN": {"on_each_member's_sign": {"agree": 5, "disagree": 0}, "on_each_pair's_order": {"agree": 8, "disagree": 1, "too_close_to_tell": 1}, "mean_difference": 0.168, "mean_absolute_difference_as_percent_of_the_mean_size": 31.1, "mean_absolute_difference_in_changes_between_members_as_percent_of_their_mean_size": 149.5}, "RPBE against r²SCAN": {"on_each_member's_sign": {"agree": 5, "disagree": 0}, "on_each_pair's_order": {"agree": 8, "disagree": 1, "too_close_to_tell": 1}, "mean_difference": 0.083, "mean_absolute_difference_as_percent_of_the_mean_size": 15.9, "mean_absolute_difference_in_changes_between_members_as_percent_of_their_mean_size": 83.9}, "PBEsol+SOC against r²SCAN": {"on_each_member's_sign": {"agree": 5, "disagree": 0}, "on_each_pair's_order": {"agree": 8, "disagree": 0, "too_close_to_tell": 2}, "mean_difference": 0.102, "mean_absolute_difference_as_percent_of_the_mean_size": 20.7, "mean_absolute_difference_in_changes_between_members_as_percent_of_their_mean_size": 101.1}}}, {"quantity": "the excess energy over the bulk and any surplus element, for the nominal surface, as a mean of both faces, in J/m²", "methods_and_checks": ["Plane-wave DFT in VASP, for perfect, free-standing cuts through the crystal, relaxed in r²SCAN in their shortest repeat, and scaled to each other method's lattice. PBEsol+SOC has spin–orbit coupling. Sizes are nominal. The ballistic conductance counts the open channels at 300 K, and isn't a resistivity. It hasn't been checked against measurements."], "members": [{"member": "0.39 nm, of Ta2C", "r²SCAN": 2.25, "PBEsol": 2.37, "RPBE": 1.97}, {"member": "0.64 nm, of Ta3C2", "r²SCAN": 2.23, "PBEsol": 2.35, "RPBE": 1.96}, {"member": "1.16 nm, of Ta5C4", "r²SCAN": 2.04, "PBEsol": 2.14, "RPBE": 1.77}, {"member": "1.93 nm, of Ta8C7", "r²SCAN": 2.0, "PBEsol": 2.1, "RPBE": 1.74}, {"member": "2.97 nm, of Ta12C11", "r²SCAN": 1.99, "PBEsol": 2.1, "RPBE": 1.73}], "agreement": {"margin": 0.03, "all methods": {"on_each_member's_sign": {"agree": 5, "disagree": 0}, "on_each_pair's_order": {"agree": 7, "disagree": 0, "too_close_to_tell": 3}}, "PBEsol against r²SCAN": {"on_each_member's_sign": {"agree": 5, "disagree": 0}, "on_each_pair's_order": {"agree": 8, "disagree": 0, "too_close_to_tell": 2}, "mean_difference": 0.11, "mean_absolute_difference_as_percent_of_the_mean_size": 5.2, "mean_absolute_difference_in_changes_between_members_as_percent_of_their_mean_size": 8.0}, "RPBE against r²SCAN": {"on_each_member's_sign": {"agree": 5, "disagree": 0}, "on_each_pair's_order": {"agree": 7, "disagree": 0, "too_close_to_tell": 3}, "mean_difference": -0.268, "mean_absolute_difference_as_percent_of_the_mean_size": 12.7, "mean_absolute_difference_in_changes_between_members_as_percent_of_their_mean_size": 6.7}}}]}